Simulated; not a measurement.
{"formula": "Ba2Ga2SiO7", "space_group": "P2_1", "property": "dielectric response", "method": {"name": "r²SCAN perturbation theory, at 0 K", "program": "dft", "known_error": "In our tests against measurements, in r²SCAN, electronic permittivities of main-group and closed-shell compounds were typically 4% too high (65 crystals), and static ones under 20 were 4% off (85, mostly measured at room temperature)."}, "notes": ["The indices and the reflectance, at normal incidence, hold well below the gap and above the vibrations, and the polarisability is by Clausius and Mossotti's relation. A single permittivity is a mean over directions, and the single index and the reflectance follow from the mean electronic permittivity. The principal indices are listed lowest first, and the birefringence is their spread.", "Tensors have x along a and y in the plane of a and b, and a Born tensor is that of the atom at its site's listed position, with a row for each direction of the field. An element's sites are numbered in the structure's order.", "The listed frequencies are harmonic, at Γ and transverse, with each degenerate set given once. Stability away from Γ wasn't calculated.", "The static permittivity is for a cell that keeps its shape, so it leaves out any part from a piezoelectric strain.", "The remaining notes are on the crystal's structure and ground state.", "The gap in r²SCAN is typically 20 to 30% too narrow, by our tests."], "values": {"static_permittivity": 8.56, "electronic_permittivity": 3.09, "ionic_permittivity": 5.46, "refractive_index": 1.76, "principal_refractive_indices": [1.757, 1.757, 1.762], "birefringence": 0.005, "reflectance_below_the_gap": 0.076, "electronic_polarisability_Å3_per_formula_unit": 18.2, "static_permittivity_tensor": [[7.67, 0, -0.01], [0, 9.02, 0], [-0.01, 0, 8.98]], "electronic_permittivity_tensor": [[3.1, 0, 0.01], [0, 3.09, 0], [0.01, 0, 3.09]], "born_charges_e": [{"site": "Ba1", "mean": 2.67, "tensor": [[2.92, -0.02, 0.02], [-0.02, 2.43, -0.25], [0.01, -0.25, 2.67]]}, {"site": "Ba2", "mean": 2.63, "tensor": [[2.8, 0.01, -0.03], [0.02, 2.66, -0.38], [-0.03, -0.38, 2.43]]}, {"site": "Ga1", "mean": 2.6, "tensor": [[2.67, 0.01, -0.02], [-0.03, 2.59, 0.1], [0.05, 0.05, 2.54]]}, {"site": "Ga2", "mean": 2.79, "tensor": [[2.09, -0.02, 0], [-0.13, 3.13, 0.01], [-0.04, -0.02, 3.15]]}, {"site": "Si", "mean": 3.05, "tensor": [[2.93, -0.07, 0.07], [-0.03, 3.09, -0.04], [0.03, 0.04, 3.14]]}, {"site": "O1", "mean": -2.04, "tensor": [[-2.35, 0.03, -0.03], [0.05, -1.91, -0.16], [0, -0.13, -1.87]]}, {"site": "O2", "mean": -1.89, "tensor": [[-2.36, -0.03, -0.07], [-0.03, -1.63, -0.16], [-0.08, -0.18, -1.69]]}, {"site": "O3", "mean": -1.94, "tensor": [[-1.82, -0.14, -0.11], [-0.1, -2.26, -0.29], [-0.12, -0.25, -1.76]]}, {"site": "O4", "mean": -1.93, "tensor": [[-1.76, 0.17, 0.12], [0.19, -1.78, -0.32], [0.06, -0.33, -2.24]]}, {"site": "O5", "mean": -1.95, "tensor": [[-1.66, -0.11, -0.06], [-0.09, -1.66, -0.33], [0.07, -0.36, -2.54]]}, {"site": "O6", "mean": -1.94, "tensor": [[-1.61, 0.04, 0.18], [-0.09, -2.53, -0.37], [0.18, -0.39, -1.68]]}, {"site": "O7", "mean": -2.04, "tensor": [[-1.85, 0.05, -0.07], [0.09, -2.12, 0.67], [-0.14, 0.66, -2.15]]}], "infrared_active_frequencies_cm-1": [62, 76, 77, 94, 96, 100, 103, 107, 114, 115, 127, 129, 139, 143, 157, 160, 163, 168, 169, 174, 179, 196, 203, 216, 218, 222, 228, 238, 239, 255, 266, 271, 272, 288, 294, 303, 318, 326, 326, 349, 372, 444, 452, 462, 470, 475, 478, 485, 494, 515, 525, 532, 548, 592, 597, 629, 659, 678, 684, 688, 697, 823, 843, 856, 886, 919, 921, 982, 985], "permittivity_that_each_adds": [0.0, 0.04, 0.02, 0.17, 0.0, 0.24, 0.1, 0.0, 0.19, 0.15, 0.05, 0.09, 0.02, 0.59, 0.05, 0.09, 0.02, 0.04, 0.05, 0.0, 0.17, 0.14, 0.28, 0.07, 0.0, 0.03, 0.25, 0.35, 0.34, 0.0, 0.04, 0.04, 0.06, 0.12, 0.2, 0.07, 0.03, 0.15, 0.19, 0.03, 0.12, 0.05, 0.02, 0.01, 0.01, 0.02, 0.0, 0.01, 0.12, 0.01, 0.0, 0.0, 0.02, 0.08, 0.0, 0.09, 0.08, 0.06, 0.01, 0.05, 0.01, 0.05, 0.02, 0.02, 0.03, 0.03, 0.03, 0.07, 0.0], "other_optical_frequencies_cm-1": [], "highest_polar_longitudinal_frequency_cm-1": 1021}, "structure": {"cell": {"a": 5.602, "b": 8.142, "c": 8.146, "beta": 89.99}, "sites": [["Ba", "2a", 0.0022, 0, 0.0919], ["Ba", "2a", 0.0144, 0.6757, 0.4176], ["Ga", "2a", 0.4751, 0.4773, 0.6082], ["Ga", "2a", 0.4994, 0.3354, 0.2456], ["Si", "2a", 0.4616, 0.1953, 0.8902], ["O", "2a", 0.2064, 0.9796, 0.3869], ["O", "2a", 0.2531, 0.6953, 0.1038], ["O", "2a", 0.3129, 0.6654, 0.6808], ["O", "2a", 0.318, 0.4144, 0.4157], ["O", "2a", 0.3307, 0.2518, 0.0647], ["O", "2a", 0.3386, 0.0158, 0.8441], ["O", "2a", 0.3494, 0.3217, 0.7543]], "relaxed_in": "r²SCAN", "starting_structure": "a guess, made by putting other elements into another crystal's structure, and relaxing or resizing it with learned potentials"}, "ground_state": {"method": "r²SCAN", "program": "dft", "energy_above_hull_meV_per_atom": 0, "magnetic_order": "none"}, "notes_on_the_results": {"notes": ["Of the 5.46 that the ions add to the mean permittivity, 0.59 comes from the vibration at 143 cm⁻¹ (kinetic energy 49% Ba, 32% Ga and 18% O). The lowest vibration that adds 0.1 or more is at 94 cm⁻¹ (73% Ba, 14% O and 10% Ga), and adds 0.17. The polar vibrations' mean frequency, weighted by what each adds and taken over inverse squares, is 176 cm⁻¹. That leaves out those under 94 cm⁻¹, which together add only 0.06.", "The lowest optical vibration's kinetic energy is 96% Ba, and the highest one's 56% O and 44% Si."]}, "run_times": {"this_property": ["r²SCAN DFPT Γ-point phonons, permittivity and Born charges with their ground state (24 atoms, 24 k-points, further k-points of its own for the field's response): 75 s on 16 vCPUs (AMD EPYC)."]}}